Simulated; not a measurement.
{"material": "amorphous Si₅₈Mg₃₇Ti₅ oxide", "family": "silicate, aluminate and oxynitride glasses", "design": {"Al": 0, "Mg": 37, "Sr": 0, "La": 0, "Y": 0, "Sc": 0, "Ta": 0, "Ti": 5, "nitrogen": 0}, "nominal_atomic_percent": {"Si": 22.05, "Mg": 14.07, "Ti": 1.9, "O": 61.98}, "method": "One small cell of this glass, which a learned potential quenched from the melt. r²SCAN in the DFT code relaxed the atoms without spin, in a cell whose volume the potential had set, and HSE06 was run on the result. A gap lies between a cell's highest filled and lowest empty levels at Γ, so tail and defect states count. The formation energy is from the elements' crystals and O₂ and N₂ molecules, with no correction. The quench is many orders of magnitude faster than any real melt's, and the glass has no hydrogen or pores, so a deposited film may be denser or lighter. This composition may crystallise or unmix when it is really melted.", "check_against_measurements": "None of these values has been checked against measurements.", "atoms_in_the_cell": {"Mg": 11, "O": 49, "Si": 17, "Ti": 2}, "shows_crystalline_order": false, "formation_energy_ev_per_atom": -2.933, "r2scan_gap_ev": 4.014, "hse06_gap_ev": 5.345, "relaxation": {"converged": true, "steps": 9, "energy_change_ev": -0.122, "largest_force_left_ev_per_angstrom": 0.022}, "structure_from_the_learned_potential": {"cubic_cell_side_angstrom": 10.175, "positions_angstrom": {"Mg": [[2.346, 2.502, 5.811], [4.144, 7.259, 6.716], [6.618, 7.98, 5.385], [4.323, 0.962, 1.993], [6.314, 0.334, 7.088], [7.731, 2.57, 8.884], [2.996, 0.115, 7.283], [1.577, 1.693, 2.493], [8.548, 2.599, 2.074], [6.569, 5.03, 7.189], [9.425, 4.237, 7.161]], "O": [[3.08, 2.425, 1.458], [2.013, 3.698, 9.396], [7.833, 3.249, 3.879], [5.387, 3.835, 4.547], [0.251, 3.147, 2.064], [2.895, 8.583, 4.377], [2.626, 5.963, 8.106], [5.449, 6.328, 5.462], [2.888, 8.435, 7.84], [9.364, 7.308, 8.067], [1.152, 7.545, 9.786], [1.894, 5.215, 3.044], [7.64, 8.807, 3.94], [3.377, 0.83, 5.322], [8.811, 8.773, 0.015], [5.426, 6.405, 7.965], [1.512, 1.363, 7.193], [9.116, 6.153, 0.281], [0.528, 8.883, 3.137], [5.006, 9.804, 3.416], [9.186, 2.3, 7.543], [9.811, 0.783, 5.39], [1.138, 4.195, 6.836], [6.499, 1.301, 5.196], [4.56, 1.099, 7.901], [1.544, 2.889, 4.143], [6.181, 3.127, 7.652], [3.336, 5.067, 0.92], [8.638, 0.748, 2.921], [7.284, 0.629, 9.018], [6.678, 9.874, 1.26], [9.747, 4.952, 3.887], [2.593, 7.469, 2.048], [8.071, 4.751, 8.513], [3.561, 3.54, 7.258], [9.683, 8.264, 5.591], [4.95, 8.991, 5.96], [3.969, 7.304, 9.926], [4.471, 5.903, 3.055], [4.539, 3.152, 9.667], [8.075, 4.94, 5.915], [6.287, 8.402, 9.405], [7.506, 8.868, 6.856], [2.564, 0.012, 2.273], [7.889, 3.633, 0.56], [6.001, 1.917, 2.734], [6.445, 5.935, 0.164], [9.818, 9.845, 7.752], [7.082, 5.687, 3.59]], "Si": [[10.109, 1.091, 6.987], [8.231, 4.787, 4.342], [4.723, 2.674, 8.119], [2.134, 8.758, 2.915], [2.594, 7.364, 9.017], [0.812, 4.06, 3.299], [5.529, 6.987, 9.455], [9.675, 7.474, 9.667], [6.352, 2.545, 4.209], [7.329, 9.505, 9.973], [9.078, 8.568, 7.057], [5.54, 5.431, 4.131], [2.266, 4.382, 7.933], [3.213, 3.566, 0.349], [7.873, 5.129, 10.083], [3.07, 5.944, 2.25], [4.07, 9.682, 4.749]], "Ti": [[9.415, 9.545, 4.237], [6.9, 0.063, 3.016]]}}, "structure_relaxed_by_dft": {"cubic_cell_side_angstrom": 10.175, "positions_angstrom": {"Mg": [[2.319, 2.493, 5.832], [4.149, 7.296, 6.669], [6.608, 8.003, 5.363], [4.341, 1.006, 2.054], [6.295, 0.322, 7.075], [7.72, 2.579, 8.851], [2.992, 0.106, 7.289], [1.555, 1.685, 2.488], [8.543, 2.638, 2.103], [6.554, 5.021, 7.182], [9.417, 4.241, 7.161]], "O": [[3.082, 2.443, 1.485], [1.987, 3.632, 9.391], [7.877, 3.24, 3.941], [5.43, 3.849, 4.546], [0.257, 3.175, 2.063], [2.95, 8.607, 4.403], [2.602, 5.917, 8.148], [5.426, 6.363, 5.394], [2.859, 8.398, 7.806], [9.359, 7.29, 8.06], [1.145, 7.553, 9.775], [1.957, 5.172, 3.137], [7.633, 8.864, 3.953], [3.396, 0.86, 5.338], [8.801, 8.773, 10.164], [5.403, 6.406, 7.934], [1.496, 1.339, 7.196], [9.107, 6.15, 0.27], [0.574, 8.924, 3.153], [5.042, 9.848, 3.437], [9.174, 2.297, 7.509], [9.815, 0.739, 5.384], [1.128, 4.175, 6.839], [6.496, 1.322, 5.259], [4.55, 1.084, 7.947], [1.504, 2.845, 4.16], [6.162, 3.129, 7.65], [3.238, 5.075, 0.905], [8.642, 0.763, 2.879], [7.289, 0.634, 8.992], [6.674, 9.888, 1.209], [9.774, 4.956, 3.919], [2.585, 7.455, 2.099], [8.055, 4.726, 8.515], [3.537, 3.512, 7.26], [9.663, 8.236, 5.58], [4.969, 9.036, 5.982], [3.961, 7.314, 9.91], [4.514, 5.872, 2.984], [4.524, 3.19, 9.667], [8.081, 5.008, 5.926], [6.272, 8.407, 9.365], [7.493, 8.842, 6.858], [2.602, 0.011, 2.281], [7.871, 3.646, 0.579], [6.058, 1.929, 2.751], [6.435, 5.938, 0.125], [9.789, 9.83, 7.737], [7.116, 5.674, 3.573]], "Si": [[10.097, 1.075, 6.988], [8.252, 4.791, 4.361], [4.711, 2.669, 8.128], [2.177, 8.772, 2.953], [2.58, 7.34, 8.999], [0.819, 4.045, 3.323], [5.512, 6.984, 9.43], [9.667, 7.469, 9.658], [6.384, 2.533, 4.244], [7.324, 9.5, 9.929], [9.064, 8.547, 7.053], [5.568, 5.429, 4.089], [2.244, 4.341, 7.945], [3.183, 3.559, 0.346], [7.863, 5.123, 10.079], [3.065, 5.922, 2.265], [4.117, 9.731, 4.762]], "Ti": [[9.434, 9.526, 4.256], [6.95, 0.079, 2.952]]}}, "run_times": ["a learned potential's quench at 7 K/ps in LAMMPS, 4 melts to a run, 4 runs (400 to 402 atoms): 2,746 to 2,831 s each on 4 vCPUs (Intel Xeon).", "a learned potential's quench of 6 small cells in LAMMPS (79 atoms): 160 s on 4 vCPUs (Intel Xeon).", "r²SCAN relaxation, 6 runs (79 to 81 atoms): 38 to 97 s each on 16 vCPUs (Intel Xeon).", "r²SCAN single point, 6 runs (79 to 81 atoms): 6 to 13 s each on 16 vCPUs (AMD EPYC, Intel Xeon).", "HSE06 single point, 6 runs (79 to 81 atoms): 16 to 26 s each on 16 vCPUs (AMD EPYC, Intel Xeon)."]}